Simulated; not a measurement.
{"property": "how strain changes a point defect's energies", "host": "θ-Al2O3", "formula": "Al2O3", "defect": "Hf on a site of Al paired with a vacancy of O", "symbol": "Hf_Al–v_O", "method": "Plane-wave PAW DFT, in a supercell of 190 sites with one k-point away from Γ, Gaussian smearing of 0.01 eV and no symmetry, at 0 K and without vibrations, dispersion or spin–orbit coupling. Each charge starts from its own lowest site, structure and spin, which a search of many sites, rebonded shapes and random moves had found in r²SCAN and HSE06, without strain and with an older build. HSE06 relaxed the atoms to 0.005 eV/Å without strain, and to 0.01 at each strain of the series. DD-r²SCAN and r²SCAN each moved the atoms again, without strain. Each method has its own lattice and elastic constants, and its cutoff's middle is 510 eV in HSE06, 570 eV in DD-r²SCAN and 570 eV in r²SCAN. DD-r²SCAN is a dielectric-dependent global hybrid on r²SCAN, whose 33.2% of exact exchange is the inverse of r²SCAN's optical permittivity. Each relaxed cell was searched for lower electronic states, with an open shell's net spin held. A strained one starts from the unstrained structure and magnetic order, so another form may come lower under strain. Dipoles come from the stress less the perfect supercell's, averaged over the defect's own symmetry. Charged formation energies have Kumagai and Oba's correction, with r²SCAN's static permittivity and its slope in the strain. Their dipoles take the band edge's own slope, in place of the program's estimated offset.", "known_error": "Against measurements, and as a share of their mean size, HSE06 missed the volumes of 12 dopants in Si, Ge, GaAs and diamond by 20% on average, the pressure shifts of 16 levels in Si, Ge, GaAs and InP by 19%, and the traceless dipoles of 6 defects in Si and diamond by 26%, with every clear sign right. Most of those levels' shifts are largely the band's own. No other host was checked, and so no oxide or nitride.", "definitions": "Strain and stress are positive in tension. The conventional cell's a lies along x and its b in the plane of x and y, and tensors are listed as xx, yy, zz, yz, xz and xy. The elastic dipole is minus the formation energy's slope in the strain, with the atoms' chemical potentials fixed. The relaxation volume is that energy's slope in the pressure, where 1 Å³ is 6.24 meV/GPa. It's the crystal's change of volume at a fixed number of sites. An atom's listed neighbours are only its nearest, and may leave out bonds that are over about a tenth longer. So these volumes and the series leave out the new site that a vacancy's atom may take elsewhere, which its formation volume and enthalpy would include. A charged defect's values depend on where its electrons go, and have the Fermi level tied to the valence band's top unless they name the conduction band. Where a strain splits either edge, dipoles and slopes take its mean, while the series takes the highest valence state and the lowest conduction one. Under biaxial strain the crystal is a film on the named plane with a free face, and under uniaxial stress a bar along the named direction with free sides, both by linear elasticity. The values hold only for the printed form and its copies under the host's symmetry. Any form on an unlike site or along an unlike bond wasn't strained, though it can lie close in energy and have slopes of the other sign.", "notes": ["By the search it can also take the charge +3, at which it wasn't strained.", "All the methods share a supercell and k-point that needn't have the host's symmetry. Where an unpaired electron has nearly equal orbitals to choose from, that can pick one or turn the dipole."], "host_crystal": {"space_group": "C2/m", "a_b_c_Å": {"HSE06": [11.802, 2.908, 5.615], "DD-r²SCAN": [11.706, 2.886, 5.578], "r²SCAN": [11.809, 2.91, 5.621]}, "β_in_HSE06_degrees": 104.1, "volume_per_atom_Å3": {"HSE06": 9.35, "DD-r²SCAN": 9.14, "r²SCAN": 9.37}, "bulk_modulus_GPa": {"HSE06": 203, "DD-r²SCAN": 219, "r²SCAN": 203}, "elastic_constants_in_HSE06_GPa": {"C11": 295, "C12": 123, "C13": 148, "C15": -30, "C22": 427, "C23": 72, "C25": 16, "C33": 443, "C35": 16, "C44": 81, "C46": 23, "C55": 112, "C66": 132}, "band_gap_eV": {"HSE06": 6.6, "DD-r²SCAN": 8.9, "r²SCAN": 5.57}, "gap_under_pressure_meV_per_GPa": {"HSE06": 45.4, "DD-r²SCAN": 45.2, "r²SCAN": 44.9}, "dipole_to_add_per_unit_charge_for_the_conduction_band_in_HSE06_eV": [8.7, 9.1, 10.5, 0.0, -1.7, 0.0]}, "states": [{"charge": 1, "net_spin_μB": 0, "structure_in_HSE06": {"point_group_within_0.1_Å": "m", "in_words": "One Hf has 5 O at 1.99 to 2.12 Å, and lies on a site of Al, which in the perfect crystal has 6 neighbours at a mean 1.92 Å. A site of O, which in the perfect crystal has 3 neighbours at a mean 1.79 Å, is empty, with 2 Al at 1.70 Å and 1 Hf at 1.77 Å from its middle.", "nearest_atoms_Å": ["Hf -0.88 0.00 -0.12", "Al 1.83 -1.37 0.42", "Al 1.83 1.37 0.42", "O -1.28 -1.58 1.01", "O -1.28 1.58 1.01", "O -2.85 0.00 -0.83", "O -0.80 1.52 -1.60", "O -0.80 -1.52 -1.60"]}, "elastic_dipole_eV": {"HSE06": [8.6, 9.9, 9.8, 0.0, 1.3, 0.0], "DD-r²SCAN": [9.2, 10.8, 10.5, 0.0, 1.2, 0.0], "r²SCAN": [8.1, 9.5, 9.6, 0.0, 1.0, 0.0]}, "relaxation_volume_Å3": {"HSE06": 7.4, "DD-r²SCAN": 7.4, "r²SCAN": 7.1}, "relaxation_volume_with_the_Fermi_level_at_the_conduction_band_Å3": {"HSE06": 14.7, "DD-r²SCAN": 14.6, "r²SCAN": 14.2}, "slopes_of_the_formation_energy": {"meV_per_%_of_biaxial_strain": {"(0 0 1)": {"HSE06": -138, "DD-r²SCAN": -149, "r²SCAN": -130}}, "meV_per_%_of_strain_under_uniaxial_stress": {"[1 0 0]": {"HSE06": -36, "DD-r²SCAN": -38, "r²SCAN": -32}}}}, {"charge": 0, "net_spin_μB": 1, "structure_in_HSE06": {"point_group_within_0.04_Å": "m", "in_words": "One Hf has 5 O at 2.07 to 2.27 Å and 2 Al at 2.85 Å, and lies 0.31 Å from a site of Al, which in the perfect crystal has 6 neighbours at a mean 1.92 Å. A site of O, which in the perfect crystal has 3 neighbours at a mean 1.79 Å, is empty, with 1 Hf at 1.56 Å and 2 Al at 1.67 Å from its middle. The largest moments, in μB, are 0.51 on Hf, 0.11 on Al and 0.11 on Al.", "nearest_atoms_Å": ["Hf -0.77 0.00 -0.14", "Al 1.65 -1.40 0.42", "Al 1.65 1.40 0.42", "O -1.43 -1.59 1.01", "O -1.43 1.59 1.01", "O -0.92 -1.56 -1.61", "O -0.92 1.56 -1.61", "O -2.93 0.00 -0.85"]}, "Bader_charges_and_volumes_in_HSE06": "Hf +2.14 e and 12.1 Å³", "elastic_dipole_eV": {"HSE06": [6.0, 13.4, 6.8, 0.0, 0.8, 0.0], "DD-r²SCAN": [6.3, 14.4, 7.7, 0.0, 0.7, 0.0], "r²SCAN": [5.7, 13.1, 6.7, 0.0, 0.7, 0.0]}, "relaxation_volume_Å3": {"HSE06": 6.7, "DD-r²SCAN": 6.7, "r²SCAN": 6.5}, "slopes_of_the_formation_energy": {"meV_per_%_of_biaxial_strain": {"(0 0 1)": {"HSE06": -162, "DD-r²SCAN": -169, "r²SCAN": -156}}, "meV_per_%_of_strain_under_uniaxial_stress": {"[1 0 0]": {"HSE06": -8, "DD-r²SCAN": -6, "r²SCAN": -6}}}}, {"charge": -1, "net_spin_μB": 0, "structure_in_HSE06": {"point_group_within_0.1_Å": "m", "in_words": "One Hf has 4 O at 2.14 to 2.19 Å, 1 O at 2.36 Å, 2 Al at 2.72 Å and 2 Al at 3.01 Å, and lies 0.38 Å from a site of Al, which in the perfect crystal has 6 neighbours at a mean 1.92 Å. A site of O, which in the perfect crystal has 3 neighbours at a mean 1.79 Å, is empty, with 1 Hf at 1.49 Å and 2 Al at 1.65 Å from its middle.", "nearest_atoms_Å": ["Hf 0.73 0.00 0.14", "Al -1.52 1.42 -0.39", "Al -1.52 -1.42 -0.39", "O 1.53 -1.61 -1.01", "O 1.53 1.61 -1.02", "O 0.98 -1.58 1.63", "O 0.98 1.58 1.63", "O 2.97 0.00 0.88", "Al 1.10 -2.98 0.18", "Al 1.10 2.98 0.17"]}, "elastic_dipole_eV": {"HSE06": [6.6, 20.9, 5.0, 0.0, 0.4, 0.0], "DD-r²SCAN": [6.7, 22.2, 6.0, 0.0, 0.3, 0.0], "r²SCAN": [6.5, 20.7, 5.1, 0.0, 0.5, 0.0]}, "relaxation_volume_Å3": {"HSE06": 8.4, "DD-r²SCAN": 8.3, "r²SCAN": 8.3}, "relaxation_volume_with_the_Fermi_level_at_the_conduction_band_Å3": {"HSE06": 1.1, "DD-r²SCAN": 1.0, "r²SCAN": 1.1}, "slopes_of_the_formation_energy": {"meV_per_%_of_biaxial_strain": {"(0 0 1)": {"HSE06": -251, "DD-r²SCAN": -260, "r²SCAN": -247}}, "meV_per_%_of_strain_under_uniaxial_stress": {"[1 0 0]": {"HSE06": 0, "DD-r²SCAN": 5, "r²SCAN": 0}}}}], "levels": [{"transition": "(+1/0)", "above_the_valence_band_eV": {"HSE06": 4.51, "DD-r²SCAN": 5.62, "r²SCAN": 3.62}, "growth_of_its_distance_from_the_valence_band_meV_per_GPa": {"HSE06": -4, "DD-r²SCAN": -4, "r²SCAN": -3}, "growth_of_its_distance_from_the_conduction_band_meV_per_GPa": {"HSE06": 50, "DD-r²SCAN": 49, "r²SCAN": 48}}, {"transition": "(0/-1)", "above_the_valence_band_eV": {"HSE06": 5.65, "DD-r²SCAN": 7.02, "r²SCAN": 4.88}, "growth_of_its_distance_from_the_valence_band_meV_per_GPa": {"HSE06": 10, "DD-r²SCAN": 10, "r²SCAN": 11}, "growth_of_its_distance_from_the_conduction_band_meV_per_GPa": {"HSE06": 35, "DD-r²SCAN": 35, "r²SCAN": 34}}], "agreement_of_the_methods": "Each of the defect's volumes and slopes has 3 methods. Of the 14 that aren't close to zero, they agree on every sign, and their range is a median 5% of the largest size. They agree on the order of the charges' volumes.", "series_in_HSE06": {"hydrostatic_pressure": {"volume_change_%": [-1.5, 0.0, 1.5], "pressure_GPa": [3.14, 0.0, -2.96], "band_gap_eV": [6.74, 6.601, 6.464], "charge_+1": {"change_in_formation_energy_meV": [139, 0, -142], "the_same_at_the_conduction_band_meV": [278, 0, -279], "mean_distance_from_Hf_to_its_5_nearest_O_Å": [2.061, 2.065, 2.069], "mean_distance_from_an_empty_site_of_O_to_its_neighbours_Å": [1.708, 1.723, 1.738]}, "charge_0": {"change_in_formation_energy_meV": [127, 0, -128], "mean_distance_from_Hf_to_its_5_nearest_O_Å": [2.136, 2.143, 2.15], "mean_distance_from_an_empty_site_of_O_to_its_neighbours_Å": [1.625, 1.636, 1.648]}, "charge_-1": {"change_in_formation_energy_meV": [157, 0, -160], "mean_distance_from_Hf_to_its_5_nearest_O_Å": [2.192, 2.201, 2.21], "mean_distance_from_an_empty_site_of_O_to_its_neighbours_Å": [1.586, 1.595, 1.604]}, "(+1/0)_above_the_valence_band_eV": [4.499, 4.511, 4.525], "(0/-1)_above_the_valence_band_eV": [5.68, 5.649, 5.617]}, "biaxial_strain_on_(0 0 1)": {"strain_%": [-2.0, -1.0, 0.0, 1.0, 2.0], "stress_GPa": [-8.42, -4.26, 0.0, 4.25, 8.42], "volume_change_per_unit_strain": 1.5, "band_gap_eV": [6.832, 6.719, 6.601, 6.475, 6.341], "rise_of_the_valence_top_beyond_its_mean_slope_meV": [-4, 0, 0, 0, -1], "charge_+1": {"change_in_formation_energy_meV": [251, 133, 0, -144, -298], "the_same_at_the_conduction_band_meV": [482, 251, 0, -270, -557], "mean_distance_from_Hf_to_its_5_nearest_O_Å": [2.058, 2.061, 2.065, 2.07, 2.076], "mean_distance_from_an_empty_site_of_O_to_its_neighbours_Å": [1.684, 1.703, 1.723, 1.744, 1.766]}, "charge_0": {"change_in_formation_energy_meV": [312, 158, 0, -166, -341], "mean_distance_from_Hf_to_its_5_nearest_O_Å": [2.128, 2.135, 2.143, 2.152, 2.161], "mean_distance_from_an_empty_site_of_O_to_its_neighbours_Å": [1.606, 1.621, 1.636, 1.653, 1.671]}, "charge_-1": {"change_in_formation_energy_meV": [478, 244, 0, -258, -529], "mean_distance_from_Hf_to_its_5_nearest_O_Å": [2.18, 2.19, 2.201, 2.212, 2.224], "mean_distance_from_an_empty_site_of_O_to_its_neighbours_Å": [1.567, 1.58, 1.595, 1.611, 1.627]}, "(+1/0)_above_the_valence_band_eV": [4.572, 4.536, 4.511, 4.49, 4.468], "(0/-1)_above_the_valence_band_eV": [5.816, 5.735, 5.649, 5.557, 5.461]}, "uniaxial_stress_along_[1 0 0]": {"strain_%": [-1.0, 0.0, 1.0], "stress_GPa": [-2.06, 0.0, 2.1], "volume_change_per_unit_strain": 0.44, "band_gap_eV": [6.627, 6.601, 6.574], "charge_+1": {"change_in_formation_energy_meV": [35, 0, -37], "the_same_at_the_conduction_band_meV": [62, 0, -64], "mean_distance_from_Hf_to_its_5_nearest_O_Å": [2.065, 2.065, 2.065], "mean_distance_from_an_empty_site_of_O_to_its_neighbours_Å": [1.717, 1.723, 1.729]}, "charge_0": {"change_in_formation_energy_meV": [8, 0, -8], "mean_distance_from_Hf_to_its_5_nearest_O_Å": [2.14, 2.143, 2.146], "mean_distance_from_an_empty_site_of_O_to_its_neighbours_Å": [1.634, 1.636, 1.639]}, "charge_-1": {"change_in_formation_energy_meV": [-1, 0, 1], "mean_distance_from_Hf_to_its_5_nearest_O_Å": [2.198, 2.201, 2.204], "mean_distance_from_an_empty_site_of_O_to_its_neighbours_Å": [1.593, 1.595, 1.597]}, "(+1/0)_above_the_valence_band_eV": [4.484, 4.511, 4.54], "(0/-1)_above_the_valence_band_eV": [5.64, 5.649, 5.658]}}, "run_times": ["HSE06 relaxation and search for lower states of the perfect supercell, in the DFT code (190 atoms): 25 s on one H200.", "HSE06 relaxation and search for lower states, in the DFT code, 3 runs (189 atoms): 27 to 34 s each on one H100.", "HSE06 relaxations and searches for lower states under strain of the perfect supercell, in the DFT code, 3 runs (190 atoms): 43 to 73 s each on one H200.", "HSE06 relaxations and searches for lower states under strain, in the DFT code, 3 runs (189 atoms): 160 to 219 s each on one H100.", "DD-r²SCAN relaxation and search for lower states of the perfect supercell, in the DFT code (190 atoms): 34 s on one H200.", "DD-r²SCAN relaxation and search for lower states, in the DFT code, 3 runs (189 atoms): 40 to 144 s each on one H100.", "r²SCAN relaxation and search for lower states of the perfect supercell, in the DFT code (190 atoms): 121 s on 8 vCPUs (AMD EPYC).", "r²SCAN relaxation and search for lower states, in the DFT code, 3 runs (189 atoms): 255 to 325 s each on 8 vCPUs (AMD EPYC 9755)."]}